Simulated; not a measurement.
{"formula": "La2InSbO7", "space_group": "Imma", "property": "infrared spectrum", "method": {"name": "r²SCAN, from the harmonic vibrations at Γ and the Born charges", "program": "dft", "known_error": "In our tests of r²SCAN on 200 measured infrared and Raman lines of 41 crystals, half of the frequencies were within 1.6% and nine in ten within 7%, soft ones worst, but no intensity was compared with a measurement."}, "notes": ["By symmetry, the optical modes are 6Ag + 3B1g + 6B2g + 6B3g, seen in Raman spectra alone; 13B1u + 11B2u + 11B3u, seen in infrared spectra alone; and 7Au, seen in neither.", "Only a few kinds of bond are examined in naming a mode's motion, so it may also stretch others.", "The lines are at their harmonic, transverse frequencies. Stability away from Γ wasn't calculated. Intensities are areas, averaged over directions and for a mole of the formula as it's written. A relative one has the largest as 100, and is null where symmetry forbids the line. Brackets give the direction of the field that is absorbed. Only the main shares of the kinetic energy are given.", "The values leave out spin–orbit coupling.", "The remaining notes are on the crystal's structure and ground state.", "The gap in r²SCAN is typically 20 to 30% too narrow, by our tests."], "caution": "Some of these results are doubtful; see the notes after them.", "values": {"infrared_active_lines": 35, "strongest_line_cm-1": 355, "its_intensity_km_per_mol": 1459, "total_intensity_km_per_mol": 8914, "highest_polar_longitudinal_frequency_cm-1": 688, "lines": [{"frequency_cm-1": 57, "symmetry": "B3u (∥ a)", "relative_intensity": 0, "raman_active": false, "kinetic_energy": "La 98%"}, {"frequency_cm-1": 68, "symmetry": "B2u (∥ b)", "relative_intensity": 0, "raman_active": false, "kinetic_energy": "La 95%"}, {"frequency_cm-1": 68, "symmetry": "Au", "relative_intensity": null, "raman_active": false, "kinetic_energy": "La 97%"}, {"frequency_cm-1": 93, "symmetry": "B3u (∥ a)", "relative_intensity": 3, "raman_active": false, "kinetic_energy": "In 48%, La 40%"}, {"frequency_cm-1": 96, "symmetry": "B1u (∥ c)", "relative_intensity": 0, "raman_active": false, "kinetic_energy": "La 61%, Sb 19%"}, {"frequency_cm-1": 100, "symmetry": "Au", "relative_intensity": null, "raman_active": false, "kinetic_energy": "La 69%, In 17%"}, {"frequency_cm-1": 102, "symmetry": "B1u (∥ c)", "relative_intensity": 4, "raman_active": false, "kinetic_energy": "La 52%, In 32%"}, {"frequency_cm-1": 109, "symmetry": "B2u (∥ b)", "relative_intensity": 4, "raman_active": false, "kinetic_energy": "La 46%, Sb 33%"}, {"frequency_cm-1": 138, "symmetry": "B3u (∥ a)", "relative_intensity": 3, "raman_active": false, "kinetic_energy": "La 46%, In 45%"}, {"frequency_cm-1": 144, "symmetry": "B1u (∥ c)", "relative_intensity": 4, "raman_active": false, "kinetic_energy": "La 83%"}, {"frequency_cm-1": 144, "symmetry": "B2u (∥ b)", "relative_intensity": 5, "raman_active": false, "kinetic_energy": "La 54%, Sb 21%, In 18%"}, {"frequency_cm-1": 149, "symmetry": "Au", "relative_intensity": null, "raman_active": false, "kinetic_energy": "In 52%, Sb 34%"}, {"frequency_cm-1": 150, "symmetry": "B3u (∥ a)", "relative_intensity": 0, "raman_active": false, "kinetic_energy": "La 41%, In 32%, Sb 20%"}, {"frequency_cm-1": 153, "symmetry": "B2u (∥ b)", "relative_intensity": 1, "raman_active": false, "kinetic_energy": "Sb 43%, La 35%"}, {"frequency_cm-1": 169, "symmetry": "B3u (∥ a)", "relative_intensity": 35, "raman_active": false, "kinetic_energy": "In 41%, O 32%, La 15%"}, {"frequency_cm-1": 176, "symmetry": "B1u (∥ c)", "relative_intensity": 20, "raman_active": false, "kinetic_energy": "In 37%, O 30%, Sb 19%"}, {"frequency_cm-1": 184, "symmetry": "Au", "relative_intensity": null, "raman_active": false, "kinetic_energy": "O 40%, La 26%, Sb 19%"}, {"frequency_cm-1": 197, "symmetry": "B2g", "relative_intensity": null, "raman_active": true, "kinetic_energy": "O 100%"}, {"frequency_cm-1": 204, "symmetry": "B1u (∥ c)", "relative_intensity": 9, "raman_active": false, "kinetic_energy": "In 45%, O 27%, La 27%"}, {"frequency_cm-1": 212, "symmetry": "B1g", "relative_intensity": null, "raman_active": true, "kinetic_energy": "O 100%"}, {"frequency_cm-1": 213, "symmetry": "B2u (∥ b)", "relative_intensity": 17, "raman_active": false, "kinetic_energy": "Sb 39%, O 35%, In 18%"}, {"frequency_cm-1": 236, "symmetry": "B2g", "relative_intensity": null, "raman_active": true, "kinetic_energy": "O 100%"}, {"frequency_cm-1": 246, "symmetry": "B1u (∥ c)", "relative_intensity": 0, "raman_active": false, "kinetic_energy": "Sb 64%"}, {"frequency_cm-1": 258, "symmetry": "B2u (∥ b)", "relative_intensity": 22, "raman_active": false, "kinetic_energy": "O 87%"}, {"frequency_cm-1": 272, "symmetry": "B3g", "relative_intensity": null, "raman_active": true, "kinetic_energy": "O 100%"}, {"frequency_cm-1": 272, "symmetry": "B1u (∥ c)", "relative_intensity": 0, "raman_active": false, "kinetic_energy": "La 84%"}, {"frequency_cm-1": 272, "symmetry": "B3u (∥ a)", "relative_intensity": 4, "raman_active": false, "kinetic_energy": "O 98%"}, {"frequency_cm-1": 275, "symmetry": "Ag", "relative_intensity": null, "raman_active": true, "kinetic_energy": "O 100%"}, {"frequency_cm-1": 288, "symmetry": "Au", "relative_intensity": null, "raman_active": false, "kinetic_energy": "O 94%"}, {"frequency_cm-1": 301, "symmetry": "B1u (∥ c)", "relative_intensity": 21, "raman_active": false, "kinetic_energy": "O 75%, In 17%"}, {"frequency_cm-1": 308, "symmetry": "B3u (∥ a)", "relative_intensity": 0, "raman_active": false, "kinetic_energy": "O 96%"}, {"frequency_cm-1": 309, "symmetry": "B2u (∥ b)", "relative_intensity": 91, "raman_active": false, "kinetic_energy": "O 61%, Sb 21%"}, {"frequency_cm-1": 323, "symmetry": "B3g", "relative_intensity": null, "raman_active": true, "kinetic_energy": "O 100%"}, {"frequency_cm-1": 324, "symmetry": "Ag", "relative_intensity": null, "raman_active": true, "kinetic_energy": "O 100%"}, {"frequency_cm-1": 330, "symmetry": "B1u (∥ c)", "relative_intensity": 77, "raman_active": false, "kinetic_energy": "O 87%"}, {"frequency_cm-1": 336, "symmetry": "B2u (∥ b)", "relative_intensity": 15, "raman_active": false, "kinetic_energy": "O 88%"}, {"frequency_cm-1": 337, "symmetry": "B1g", "relative_intensity": null, "raman_active": true, "kinetic_energy": "O 100%"}, {"frequency_cm-1": 354, "symmetry": "B2u (∥ b)", "relative_intensity": 27, "raman_active": false, "kinetic_energy": "O 92%"}, {"frequency_cm-1": 355, "symmetry": "B3u (∥ a)", "relative_intensity": 100, "raman_active": false, "kinetic_energy": "O 70%, Sb 17%"}, {"frequency_cm-1": 368, "symmetry": "Au", "relative_intensity": null, "raman_active": false, "kinetic_energy": "O 58%, Sb 29%"}, {"frequency_cm-1": 373, "symmetry": "B1u (∥ c)", "relative_intensity": 3, "raman_active": false, "kinetic_energy": "O 86%"}, {"frequency_cm-1": 378, "symmetry": "B3g", "relative_intensity": null, "raman_active": true, "kinetic_energy": "O 100%"}, {"frequency_cm-1": 391, "symmetry": "Ag", "relative_intensity": null, "raman_active": true, "kinetic_energy": "O 100%"}, {"frequency_cm-1": 394, "symmetry": "B3u (∥ a)", "relative_intensity": 4, "raman_active": false, "kinetic_energy": "O 76%, Sb 18%"}, {"frequency_cm-1": 396, "symmetry": "B2g", "relative_intensity": null, "raman_active": true, "kinetic_energy": "O 100%"}, {"frequency_cm-1": 398, "symmetry": "B1u (∥ c)", "relative_intensity": 20, "raman_active": false, "kinetic_energy": "O 57%, Sb 39%"}, {"frequency_cm-1": 444, "symmetry": "B2g", "relative_intensity": null, "raman_active": true, "kinetic_energy": "O 100%"}, {"frequency_cm-1": 447, "symmetry": "B1u (∥ c)", "relative_intensity": 0, "raman_active": false, "kinetic_energy": "O 91%"}, {"frequency_cm-1": 478, "symmetry": "Ag", "relative_intensity": null, "raman_active": true, "kinetic_energy": "O 100%"}, {"frequency_cm-1": 489, "symmetry": "B3g", "relative_intensity": null, "raman_active": true, "kinetic_energy": "O 100%"}, {"frequency_cm-1": 510, "symmetry": "B3u (∥ a)", "relative_intensity": 27, "raman_active": false, "kinetic_energy": "O 95%"}, {"frequency_cm-1": 513, "symmetry": "B1g", "relative_intensity": null, "raman_active": true, "kinetic_energy": "O 100%", "motion": "stretches Sb–O"}, {"frequency_cm-1": 514, "symmetry": "Ag", "relative_intensity": null, "raman_active": true, "kinetic_energy": "O 100%"}, {"frequency_cm-1": 533, "symmetry": "B2g", "relative_intensity": null, "raman_active": true, "kinetic_energy": "O 100%"}, {"frequency_cm-1": 542, "symmetry": "B3g", "relative_intensity": null, "raman_active": true, "kinetic_energy": "O 100%", "motion": "stretches Sb–O"}, {"frequency_cm-1": 583, "symmetry": "B1u (∥ c)", "relative_intensity": 41, "raman_active": false, "kinetic_energy": "O 92%", "motion": "stretches Sb–O"}, {"frequency_cm-1": 591, "symmetry": "B2u (∥ b)", "relative_intensity": 20, "raman_active": false, "kinetic_energy": "O 92%", "motion": "stretches Sb–O"}, {"frequency_cm-1": 618, "symmetry": "B3u (∥ a)", "relative_intensity": 24, "raman_active": false, "kinetic_energy": "O 93%", "motion": "stretches Sb–O"}, {"frequency_cm-1": 643, "symmetry": "Au", "relative_intensity": null, "raman_active": false, "kinetic_energy": "O 93%", "motion": "stretches Sb–O"}, {"frequency_cm-1": 649, "symmetry": "B2g", "relative_intensity": null, "raman_active": true, "kinetic_energy": "O 100%", "motion": "stretches Sb–O"}, {"frequency_cm-1": 667, "symmetry": "B2u (∥ b)", "relative_intensity": 7, "raman_active": false, "kinetic_energy": "O 96%", "motion": "stretches Sb–O"}, {"frequency_cm-1": 689, "symmetry": "Ag", "relative_intensity": null, "raman_active": true, "kinetic_energy": "O 100%", "motion": "stretches Sb–O"}, {"frequency_cm-1": 722, "symmetry": "B3g", "relative_intensity": null, "raman_active": true, "kinetic_energy": "O 100%", "motion": "stretches Sb–O"}]}, "structure": {"cell": {"a": 7.546, "b": 7.673, "c": 10.758}, "sites": [["La", "4a", 0, 0, 0], ["La", "4c", 0.25, 0.25, 0.25], ["In", "4d", 0.25, 0.25, 0.75], ["Sb", "4b", 0, 0, 0.5], ["O", "4e", 0, 0.25, 0.1271], ["O", "4e", 0, 0.25, 0.4366], ["O", "4e", 0, 0.25, 0.8459], ["O", "16j", 0.1932, 0.0311, 0.6232]], "relaxed_in": "r²SCAN", "starting_structure": "a guess, made by putting other elements into another crystal's structure, and relaxing or resizing it with learned potentials"}, "ground_state": {"method": "r²SCAN", "program": "dft", "energy_above_hull_meV_per_atom": 0, "magnetic_order": "none"}, "notes_on_the_results": {"notes": ["The second strongest line, at 309 cm⁻¹, is 91% as strong as the strongest, so a small error could make them change places.", "The Born charges, as means over directions and each element's atoms, are 4.12 for La, 3.46 for In, 4.84 for Sb and −2.36 for O. A line's dipole needn't follow from the mean Born charges, since their principal values run from −3.18 to −1.73 for O."]}, "run_times": {"this_property": ["r²SCAN DFPT Γ-point phonons, permittivity and Born charges with their ground state (22 atoms, 48 k-points, further k-points of its own for the field's response): 78 s on 16 vCPUs (Intel Xeon)."]}}